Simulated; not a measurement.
{"film": "amorphous Ga–Zn oxide (Ga:Zn = 1:1)", "defect": "one added Cl", "series": "Added Cl atoms in amorphous Ga–Zn oxide (Ga:Zn = 1:1), from site to site", "method": "Plane-wave PAW DFT in our DFT code, at the one k-point (¼, ¼, ¼) and at the film's own fixed lattice. r²SCAN found the structures, with the middle of a smooth cutoff at 330 eV in the searches and then at 540 eV. HSE06, DD-PBE0 and HISS are single points at those structures, at 510 eV. DD-PBE0 has 1/ε∞ = 0.306 of exact exchange, by the film's calculated ε∞, and HISS is a double range-separated hybrid. An even number of electrons was relaxed without spin, and then tested for a lower magnetic state in r²SCAN, but not in the hybrids. \"HSE06, relaxed\" is no single point, but has each structure converged again in HSE06. At each charge DFT relaxed starting structures about the site. Where a first round of those gave a form of the wanted sort, with an even number of electrons, a learned potential proposed more. The lowest form of that sort was taken, which needn't be the lowest in the cell. Where hops were searched, it then settled, step by step, into any lower minimum that it reaches with its charge kept, either over less than 0.2 eV or, if that minimum is no hop away, by a way no higher than its lowest hop. The film wasn't annealed about it. Only the ion Cl⁻ was searched, between the film's atoms or in the place of an O that it pushes out. The first starts lay within about 3.5 Å of the chosen O, and were followed wherever they relaxed to. A hop moves the defect by over 1.5 Å, or changes which anions are bonded to each other. It keeps its charge all the way, and in r²SCAN has a barrier back of at least 0.15 eV. Ways on which the charge leaves for a band weren't aimed at, and don't count. A move of under 2.5 Å counts only if the ion both loses a metal and gains one. Changing places with an O was hardly searched. A hop may only cross the void that it's in, and leaving that can take several times as much, so the lowest doesn't show how mobile it is. A hop's barrier is r²SCAN's highest saddle over the start, with no zero-point energy or correction for images. Where it has several, those within 0.1 eV of that one were tested too, and some lower ones, as where its prefactor is large. Its rate adds the waiting time over any of them that lengthens the wait by a quarter or more in some method. An untested one may still be the slowest. A rate is along that one way, and counts no time in any minimum but the start. A hop's end may fall further. A single hop may be undone, so these aren't the activation energies of diffusion. Climbing-image nudged elastic bands (NEBs) ran towards the likeliest neighbouring minima. A saddle was sought at each hump, and any that converged was relaxed down both sides, until saddles, or NEBs with no hump, joined the two ends, or a few rounds had run. The lowest hops found are given, with each sort of end in turn. Rates are from harmonic transition-state theory with quantum modes and no thermal expansion, times Skodje and Truhlar's tunnelling factor for a parabolic barrier. A prefactor is one saddle's rate divided by exp(−barrier/kT), so it includes the zero-point energy, which the barrier leaves out. Every method's rate has r²SCAN's prefactor, in which any other mode within 15 cm⁻¹ of zero counts as 15. The modes are the whole cell's, at the lower cutoff. Structures and charges are r²SCAN's. A way that was still unjoined after a few rounds of NEBs was dropped, unless those put it under every joined hop, in which case more were run. In, Ga and Zn count as bonded to O, F or N within 2.65, 2.35 and 2.5 Å, and to Cl within 0.35 more. Two anions are bonded within 2.1 Å, or 2.3 with Cl. A metal's count of O leaves out an added O₂. Its bond to O is broken or made if it passes that length by 0.15 Å on both sides.", "film's_making": "The film is modelled by 8 cubic, periodic and stoichiometric cells of 162 atoms, with no surface and no hydrogen of their own. A learned potential cooled each from a melt, at 10 K/ps from 1,900 to 700 K, at no pressure. r²SCAN relaxed the cells to zero pressure, though a cube keeps a shear stress of about 1 GPa, and aged them: it put a vacancy (neutral, and +2) or a proton at each O, or a hydride beside each metal atom, relaxed, undid that and relaxed again, and kept any form that was over 0.04 eV lower with no O–O or metal–metal bond. A wider search can still find lower ones. A sputtered or ALD film isn't made so, and its structure may differ.", "known_errors": "At 14 sites of seven such defects in two compositions, r²SCAN's search was repeated with about twice the starts and paths. Two, of F and Cl in an O's place, found lower starts and hadn't ended. Of the others' 14 lowest barriers, eight stayed within 0.05 eV, and six fell, by 3 to 23%, so a lower hop is often missed. Converged again in cells four times as large, in r²SCAN at the lower cutoff, 13 barriers moved by 0.06 eV (root mean square; 4% of their mean), and one of them by about 20%. Another, which moves 26 atoms, didn't converge there. At the same structures, 94 r²SCAN barriers, none of them O₂'s, differed in VASP by 0.05 eV (root mean square; 4% of their mean), and the oxide ion's by 9%. Against the RPA at the same structures, 131 barriers of F, Cl, N₂ and the oxide ion differed by 8% in r²SCAN, 4% in HSE06, 5% in DD-PBE0 and 14% in HISS (root mean squares, over their mean of 1.3 eV). These defects' prefactors weren't tested, and nor was the harmonic approximation.", "lab_check": "We know of no measured barrier or rate that is surely this defect's, so these values are unchecked.", "cell": {"atoms": "Ga36 Zn36 O90", "side_Å": 12.64, "film's_density_g/cm³": 5.17}, "site": "cell 4, site 72, an O that was chosen at random, apart from its cell's others", "charges": [{"charge": "−1", "start": {"it_is": "a chloride ion", "its_anions": [{"atom": "Cl", "its_metals_(and_how_many_O_each_has)": "Zn at 2.39 Å (3 O), Zn at 2.41 Å (3 O)", "Bader_charge_e": -0.7}]}, "search": "21 relaxations at neighbouring places, 22 NEBs and 16 saddles, some of which may be the same", "hops": [{"hop": "Cl moves to another place", "its_move_Å": 3.98, "its_metals": {"kept": "Zn", "lost": "Zn", "gained": "Zn"}, "saddles_on_the_way": 4, "film's_change": {"furthest_move": "Cl by 3.98 Å", "move_over_0.5_Å": "1 Cl, 3 Zn and 1 O", "bonds_broken": "3 Zn–O", "bonds_made": "1 Ga–O and 3 Zn–O"}, "saddle": {"its_unstable_mode_moves_most": "Cl", "its_anions": [{"atom": "Cl", "its_metals_(and_how_many_O_each_has)": "Zn at 2.27 Å (3 O)", "Bader_charge_e": -0.68}], "atoms_within_3.5_Å_of_the_moving_Cl_xyz": "Cl 0.00 0.00 0.00; Zn 1.28 0.92 1.64; Ga -0.65 1.32 -2.27; O 2.01 -1.76 0.58; O -1.90 1.77 -1.01; Ga -1.15 2.60 0.46; O 0.51 2.62 1.23; O -0.12 -0.25 -2.98; Zn -2.30 -1.86 -0.57; O -0.72 -2.95 -0.06; O -2.64 -1.19 1.25; Ga 1.09 -3.11 -0.13; Zn -1.33 -2.41 1.96", "imaginary_wavenumber_cm⁻¹": 54}, "end": {"it_is": "a chloride ion", "its_anions": [{"atom": "Cl", "its_metals_(and_how_many_O_each_has)": "Zn at 2.24 Å (3 O), Zn at 2.58 Å (5 O)", "Bader_charge_e": -0.68}]}, "end_over_the_start_eV": {"r²SCAN": 1.32, "HSE06": 1.38, "DD-PBE0": 1.37, "HISS": 1.35, "HSE06, relaxed": 1.38}, "barrier_eV": {"r²SCAN": 1.59, "HSE06": 1.65, "DD-PBE0": 1.62, "HISS": 1.59, "HSE06, relaxed": 1.65}, "barrier's_range_across_methods": {"eV": 0.06, "percent_of_their_mean": 4}, "zero-point_change_eV": 0.05, "rates": {"100 °C": {"prefactor_THz": 0.096, "log10_of_the_rate_per_second": {"r²SCAN": -10.5, "HSE06": -11.3, "DD-PBE0": -10.9, "HISS": -10.6, "HSE06, relaxed": -11.2}, "range_in_decades": 0.8}, "250 °C": {"prefactor_THz": 0.12, "log10_of_the_rate_per_second": {"r²SCAN": -4.3, "HSE06": -4.8, "DD-PBE0": -4.5, "HISS": -4.3, "HSE06, relaxed": -4.8}, "range_in_decades": 0.6}, "400 °C": {"prefactor_THz": 0.13, "log10_of_the_rate_per_second": {"r²SCAN": -0.8, "HSE06": -1.2, "DD-PBE0": -1.0, "HISS": -0.8, "HSE06, relaxed": -1.2}, "range_in_decades": 0.4}}}, {"hop": "Cl moves to another place", "its_move_Å": 4.96, "its_metals": {"kept": "none", "lost": "Zn2", "gained": "Zn2"}, "saddles_on_the_way": 1, "film's_change": {"furthest_move": "Cl by 4.96 Å", "move_over_0.5_Å": "1 Cl, 8 O, 5 Zn and 1 Ga", "bonds_broken": "2 Ga–O and 3 Zn–O", "bonds_made": "2 Ga–O and 6 Zn–O"}, "saddle": {"its_unstable_mode_moves_most": "Cl", "its_anions": [{"atom": "Cl", "its_metals_(and_how_many_O_each_has)": "Zn at 2.22 Å (3 O)", "Bader_charge_e": -0.67}], "atoms_within_3.5_Å_of_the_moving_Cl_xyz": "Cl 0.00 0.00 0.00; Zn -0.99 1.54 -1.26; Ga -1.91 -2.03 0.53; O 2.03 -0.69 1.90; O -2.46 -1.14 -1.01; Zn -1.02 -1.83 -2.05; O 2.71 0.12 -1.16; O -0.96 -1.90 2.08; Zn 1.70 1.64 -1.84; Zn 1.19 0.91 2.60; O 0.39 2.88 -0.97; Ga 2.95 -0.95 0.37; O 0.01 1.25 -3.07; Zn 0.90 -2.22 2.43; O -2.76 0.30 2.05; O -0.95 -3.28 -0.62", "imaginary_wavenumber_cm⁻¹": 79}, "end": {"it_is": "a chloride ion", "its_anions": [{"atom": "Cl", "its_metals_(and_how_many_O_each_has)": "Zn at 2.25 Å (4 O), Zn at 2.53 Å (3 O)", "Bader_charge_e": -0.68}]}, "end_over_the_start_eV": {"r²SCAN": 0.79, "HSE06": 0.82, "DD-PBE0": 0.87, "HISS": 0.96, "HSE06, relaxed": 0.81}, "barrier_eV": {"r²SCAN": 1.78, "HSE06": 1.89, "DD-PBE0": 1.98, "HISS": 2.11, "HSE06, relaxed": 1.89}, "barrier's_range_across_methods": {"eV": 0.33, "percent_of_their_mean": 17}, "zero-point_change_eV": -0.05, "rates": {"100 °C": {"prefactor_THz": 34.0, "log10_of_the_rate_per_second": {"r²SCAN": -10.5, "HSE06": -12.0, "DD-PBE0": -13.2, "HISS": -14.9, "HSE06, relaxed": -12.0}, "range_in_decades": 4.4}, "250 °C": {"prefactor_THz": 28.0, "log10_of_the_rate_per_second": {"r²SCAN": -3.7, "HSE06": -4.7, "DD-PBE0": -5.6, "HISS": -6.8, "HSE06, relaxed": -4.7}, "range_in_decades": 3.1}, "400 °C": {"prefactor_THz": 26.0, "log10_of_the_rate_per_second": {"r²SCAN": 0.1, "HSE06": -0.7, "DD-PBE0": -1.4, "HISS": -2.4, "HSE06, relaxed": -0.7}, "range_in_decades": 2.4}}, "notes": ["Much of the cell rearranges on the way, so its barrier and prefactor may depend strongly on the cell's size."]}], "barriers_of_the_other_hops_that_were_found,_in_r²SCAN_at_the_lower_cutoff_eV": [1.89, 2.19, 3.0]}], "note_on_the_runs": "A run of rough relaxations has up to four, with the time of all and the steps of the longest.", "run_times": ["rough r²SCAN relaxations of a search, in our DFT code, 6 runs (163 atoms): 126 to 642 s each on 4 vCPUs (AMD EPYC, AMD EPYC 9755).", "rough r²SCAN bands, with their saddles and descents, in our DFT code, 22 runs (163 atoms): 159 to 4,210 s each on 4 vCPUs (AMD EPYC, AMD EPYC 9755, Intel Xeon).", "r²SCAN saddle search and single point, in our DFT code, 2 runs (163 atoms): 283 to 355 s each on 8 vCPUs (AMD EPYC 9755).", "single points in HSE06, DD-PBE0, HISS, with the search for lower states, in our DFT code, 4 runs (163 atoms): 39 to 48 s each on one H100.", "HSE06 saddle search and single point, in our DFT code, 2 runs (163 atoms): 24 to 30 s each on one H100.", "r²SCAN relaxation and single point, in our DFT code, 2 runs (163 atoms): 231 to 331 s each on 8 vCPUs (AMD EPYC 9755).", "HSE06 relaxation and single point, in our DFT code, 2 runs (163 atoms): 24 to 35 s each on one H100.", "the whole cell's rough r²SCAN force constants, by finite differences, in our DFT code, 4 runs (163 atoms): 154 to 182 s each on one H100.", "single points in r²SCAN, HSE06, DD-PBE0, HISS, with the search for lower states, in our DFT code, 2 runs (163 atoms): 40 to 72 s each on one H100."]}